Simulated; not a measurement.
{"formula": "Hf3Ti2Rh3", "space_group": "P6_3/mcm", "property": "magnetic ground state among collinear orders", "method": {"name": "r²SCAN", "program": "dft", "known_error": "On metals with no moment on V to Ni or in an f shell in our tests, it told rightly whether a magnet has a net moment or is an antiferromagnet in 4 of 7, gave moments to 7 of 18 that have no magnetic order, and made weak magnets' moments several times too large. Its competing phases and elements may have used any of our builds. Put on one zero, their energies agreed within 0.13 meV per atom in nine of ten, but about one magnetic run in fifty ended in another state."}, "notes": ["The moments are spins alone, and a site's is that within a sphere whose radius is about 0.4 of its atom's shortest bond.", "The values with spin–orbit coupling rest on a further run, with no atom moved and the spins started along c. All the others leave it out."], "caution": "Some of these results are doubtful; see the notes after them.", "structure": {"cell": {"a": 7.845, "c": 5.21}, "sites": [["Hf", "6g", 0.2446, 0, 0.25], ["Ti", "4d", "1/3", "2/3", 0], ["Rh", "6g", 0.5971, 0, 0.25]], "relaxed_in": "r²SCAN", "starting_structure": "a guess, made by putting other elements into another crystal's structure, and relaxing or resizing it with learned potentials"}, "values": {"magnetic_order": "antiferromagnetic", "kind_of_order_is_decided_in_this_method": false, "net_moment_μB_per_formula_unit": 0.0, "site_moments_μB": {"Ti": [0.37, -0.37]}, "with_spin_orbit": {"sizes_of_spin_moments_μB": {"Ti": 0.36}}, "without_it_on_the_same_k_points": {"sizes_of_spin_moments_μB": {"Ti": 0.36}}, "list_of_orders": [{"order": "the ground state's order (spins opposed in half of the Ti–Ti pairs at 2.62 Å and all at 4.52 Å)", "energy_meV_per_magnetic_atom": -1.4}, {"order": "parallel spins", "energy_meV_per_magnetic_atom": 0}, {"order": "spins opposed in none of the Ti–Ti pairs at 2.62 Å and 1/3 at 4.52 Å", "energy_meV_per_magnetic_atom": 0.7}, {"order": "spins opposed in none of the Ti–Ti pairs at 2.62 Å and 2/3 at 4.52 Å", "energy_meV_per_magnetic_atom": 1.1}]}, "ground_state": {"method": "r²SCAN", "program": "dft", "energy_above_hull_meV_per_atom": 2}, "notes_on_the_results": {"notes": ["By their coarse meshes of k-points, the list's energies can be several meV off.", "The magnetic order is undecided, since the lowest states are too close to rank with confidence. One of them has a net moment of 1.2 μB per formula unit, and the values are for another. Spins are opposed in half of the Ti–Ti pairs at 2.60 Å. DFT often gives a metal weak moments that the real one lacks, so this one's may not be real.", "This is the lowest state found from 14 collinear starts. The list's distances and energies, per Ti, are from rougher runs with fewer k-points, on the structure relaxed from parallel spins. With the two compared states relaxed and with the full k-points, this state lies 2.3 meV per Ti below parallel spins. The list leaves out further states, from +1.1 up.", "In its magnetic order, a distortion shifts atoms by up to 0.01 Å, which is averaged out in the structure that is given."]}}